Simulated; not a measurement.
{"property": "migration barrier, by several methods", "host": "InP", "host_structure": "zinc-blende", "defect": "interstitial B", "charge": 1, "unpaired_electrons": 0, "definition": "The highest point of the lowest path that was found on which the guest can travel without end in at least one direction, counted from the defect's lowest form (a form is a relaxed local minimum), at a fixed charge and spin. As for diffusion in equilibrium, the path needn't pass through that form, though a guest that starts there has to get out of it first. The guest may take a host atom's site while that atom stays beside it (within 3.3 Å for the lowest form, unless the path has a lower one, and about 4.7 Å on the way, or 0.3 Å more in the larger cell). It leaves out the energy to form the defect, and any trapping at others. That path is r²SCAN's, for travel in all three dimensions. A rough first look in r²SCAN tried the charges +3, +1 and −1. This one was taken as the lowest of those over part of the gap. It needn't be the stable one at a given Fermi level.", "in_every_method": "The structures are r²SCAN's, in fixed supercells on the host's r²SCAN lattice, and the other methods' values are at those. A method shares the doubts of those that it builds on. There is no zero-point, thermal or spin–orbit term, and the two functionals have no added dispersion term. The values are for supercells with no spin polarisation, and a state with opposite moments on two parts of the defect can be lower. A charged cell has a uniform background, and no correction, which would nearly cancel in a barrier.", "check_against_measurements": "The measured barriers were of guests and vacancies, mostly in silicon, all under 2.1 eV, and none of a halogen. RPA+ and CCSD(T) came no nearer than r²SCAN. The search can miss a lower form or path, which no later method would mend, and a measured barrier can include trapping or be along a harder direction.", "methods": [{"method": "r²SCAN", "program": "dft", "how": "Plane-wave PAW DFT, on the host's r²SCAN lattice, with the supercell fixed and all atoms free. Forms were relaxed from many starts and joined by climbing-image elastic bands, in r²SCAN at 420 eV, in 64 sites with 2×2×2 k-points. The search then went on from its low forms and hops in 216 sites with one mean-value k-point. In all it took 112 relaxations and 80 bands in r²SCAN. r²SCAN's barrier is from single points on the deciding structures, at 520 eV with 2×2×2 k-points. Those runs were made earlier, and aren't among the times below.", "known_error": "It missed 20 measured barriers in covalent semiconductors by 0.11 eV on average (at worst 0.75 too low).", "barrier_eV": 0.77}, {"method": "HSE06", "program": "dft", "how": "r²SCAN's value, plus the change from r²SCAN to HSE06 in self-consistent single points, in 64 sites at 520 eV with 2×2×2 k-points.", "known_error": "It missed 20 measured barriers in covalent semiconductors by 0.14 eV on average (at worst 0.76 too low).", "barrier_eV": 0.92}, {"method": "RPA+ on r²SCAN's orbitals", "program": "dft", "how": "r²SCAN's value, plus the change from r²SCAN to exact exchange with random-phase correlation and a local short-range correction, evaluated once on r²SCAN's orbitals. That is for the whole cell of 64 sites at 500 eV, without the cores' correlation, at the one k-point (½, ½, 0).", "known_error": "It missed 19 measured barriers in covalent semiconductors by 0.11 eV on average (at worst 0.78 too low). Another k-point moved its change by up to 0.24 eV in a test with a small gap, and by 0.03 or less in four others.", "barrier_eV": 0.92, "each_run_with_its_scf": ["17.0 minutes on 32 vCPUs, with 20 GiB", "20.7 minutes on 32 vCPUs, with 20 GiB"]}, {"method": "RPA+ on HSE06's orbitals", "program": "dft", "how": "HSE06's value, plus the change from HSE06 to exact exchange with random-phase correlation and a local short-range correction, evaluated once on HSE06's orbitals. That is for the whole cell of 64 sites at 500 eV, without the cores' correlation, at the one k-point (½, ½, 0).", "known_error": "It missed 20 measured barriers in covalent semiconductors by 0.11 eV on average (at worst 0.77 too low). Other k-points moved its change by up to 0.05 eV in five hops in Si and Ge.", "barrier_eV": 0.93, "each_run_with_its_scf": ["25.1 minutes on 32 vCPUs, with 27 GiB", "28.1 minutes on 32 vCPUs, with 27 GiB"]}, {"method": "CCSD(T) embedded in RPA+", "program": "dft", "how": "The value in RPA+ on HSE06's orbitals, plus the change when coupled cluster with singles, doubles and perturbative triples replaces it for 56 electrons on and around 1 B, 3 P and 3 In, in the same cell and at the same k-point. It keeps about 8 to 11 virtual natural orbitals for each occupied one, with an MP2 correction for more. The rest of the crystal stays in RPA+.", "known_error": "It missed 20 measured barriers in covalent semiconductors by 0.11 eV on average (at worst 0.73 too low). A larger region or more virtual orbitals moved it by up to 0.03 eV in five simple closed-shell hops.", "doubts": ["Some of these results are doubtful; see the notes after them."], "barrier_eV": 0.83, "each_run_with_its_scf_and_rpa": ["60.9 minutes on 32 vCPUs, with 43 GiB", "62.2 minutes on 32 vCPUs, with 43 GiB"], "notes_on_the_results": {"doubts": ["The region's orbitals weren't clearly set apart from the rest in both structures, so the two regions may not be alike.", "The program warned of embedding_orbital_count_uncertain, as given below."]}}], "warnings_in_those_runs": {"correlation_precision": "With these settings, the correlated method runs partly below double precision.", "embedding_orbital_count_uncertain": "The ccsd_t region doesn't have a well-defined number of occupied orbitals, so its energy can jump between runs."}, "structures": {"about": "r²SCAN's places in the smaller cell, in Å, of the atoms near the change, at the minimum and then at the saddle, where like atoms are paired by nearness. The saddle needn't lie beside the minimum, so the arrows needn't show a single hop, and an atom's periodic image may be nearer to the guest than the place that is shown. A star marks CCSD(T)'s region.", "unit_cell_ang": [[5.907, 0.0, 0.0], [0.0, 5.907, 0.0], [0.0, 0.0, 5.907]], "supercell_ang": [[0.0, 0.0, 11.814], [11.814, 0.0, 0.0], [0.0, 11.814, 0.0]], "atoms": ["B* 0.00 0.00 0.00 → 1.27 -1.05 1.28", "P* 1.00 1.00 -1.00 → 0.47 0.15 -0.12", "P* 0.29 -2.69 2.68 → 0.46 -2.45 2.48", "In* -1.28 -1.28 1.27 → -1.45 -1.17 1.16", "In* 1.96 -1.31 -1.97 → 1.86 -1.22 -1.85", "In* 1.96 1.96 1.32 → 1.84 1.94 1.19", "P* 3.27 0.28 2.66 → 3.17 0.24 2.58", "In -1.32 1.96 -1.96 → -1.18 1.74 -1.71", "In 1.76 -1.19 4.13 → 1.84 -1.14 4.27", "P 3.27 -2.66 -0.29 → 3.30 -2.66 -0.33", "In 1.76 -4.13 1.18 → 1.86 -4.19 1.11"]}, "run_times": ["r²SCAN single point, in the DFT code, 2 runs (65 atoms): 27 to 29 s each on 16 vCPUs (AMD EPYC).", "HSE06 single point, in the DFT code, 2 runs (65 atoms): 125 to 127 s each on 16 vCPUs (AMD EPYC).", "RPA+ single point on r²SCAN's orbitals, in the DFT code, 2 runs (65 atoms): 1,023 to 1,243 s each on 32 vCPUs (AMD EPYC).", "RPA+ single point on HSE06's orbitals, in the DFT code, 2 runs (65 atoms): 1,509 to 1,685 s each on 32 vCPUs (AMD EPYC).", "CCSD(T) within RPA+ single point on HSE06's orbitals, in the DFT code, 2 runs (65 atoms): 3,653 to 3,737 s each on 32 vCPUs (AMD EPYC)."]}